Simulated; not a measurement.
{"series": "The (111) films of Al (fcc), with O on the upper face", "what_changes": "the thickness", "about": "These values are gathered from the members' own records, and the series may have further members that aren't given here. A pair of members is compared in the methods that have both. The methods disagree on it if two put it in opposite orders, each by more than any stated margin, and it's otherwise too close to tell if one is within that margin. Signs are counted likewise. A percentage is null where the mean size is within the margin. Agreement between methods doesn't show that they're right.", "quantities": [{"quantity": "the ballistic conductance per area along [10-1], in 1/(fΩ m²)", "methods_and_checks": ["Plane-wave DFT in VASP, for perfect, free-standing cuts through the crystal, relaxed in r²SCAN, and scaled to each other method's lattice. The cover has one atom in every 2 repeats of the bare film, or 7.3 per nm². It's perfectly ordered, so it changes the bands but scatters nothing. Its atoms lie 2.8 Å apart, in rows that are 4.9 Å apart and run at 60° to [10-1] and 30° to [1-21]. Sizes are nominal. The ballistic conductance counts the open channels at 300 K, and isn't a resistivity. It hasn't been checked against measurements."], "members": [{"member": "0.69 nm, of Al6O", "r²SCAN": 0.651, "PBEsol": 0.666, "RPBE": 0.655}, {"member": "1.15 nm, of Al10O", "r²SCAN": 0.866, "PBEsol": 0.888, "RPBE": 0.876}], "agreement": {"margin": 0.04, "all methods": {"on_each_member's_sign": {"agree": 2, "disagree": 0}, "on_each_pair's_order": {"agree": 1, "disagree": 0}}, "PBEsol against r²SCAN": {"on_each_member's_sign": {"agree": 2, "disagree": 0}, "on_each_pair's_order": {"agree": 1, "disagree": 0}, "mean_difference": 0.0185, "mean_absolute_difference_as_percent_of_the_mean_size": 2.4, "mean_absolute_difference_in_changes_between_members_as_percent_of_their_mean_size": 3.3}, "RPBE against r²SCAN": {"on_each_member's_sign": {"agree": 2, "disagree": 0}, "on_each_pair's_order": {"agree": 1, "disagree": 0}, "mean_difference": 0.007, "mean_absolute_difference_as_percent_of_the_mean_size": 0.9, "mean_absolute_difference_in_changes_between_members_as_percent_of_their_mean_size": 2.8}}}, {"quantity": "the ballistic conductance per area along [1-21], in 1/(fΩ m²)", "methods_and_checks": ["Plane-wave DFT in VASP, for perfect, free-standing cuts through the crystal, relaxed in r²SCAN, and scaled to each other method's lattice. The cover has one atom in every 2 repeats of the bare film, or 7.3 per nm². It's perfectly ordered, so it changes the bands but scatters nothing. Its atoms lie 2.8 Å apart, in rows that are 4.9 Å apart and run at 60° to [10-1] and 30° to [1-21]. Sizes are nominal. The ballistic conductance counts the open channels at 300 K, and isn't a resistivity. It hasn't been checked against measurements."], "members": [{"member": "0.69 nm, of Al6O", "r²SCAN": 0.702, "PBEsol": 0.72, "RPBE": 0.713}, {"member": "1.15 nm, of Al10O", "r²SCAN": 0.872, "PBEsol": 0.902, "RPBE": 0.894}], "agreement": {"margin": 0.04, "all methods": {"on_each_member's_sign": {"agree": 2, "disagree": 0}, "on_each_pair's_order": {"agree": 1, "disagree": 0}}, "PBEsol against r²SCAN": {"on_each_member's_sign": {"agree": 2, "disagree": 0}, "on_each_pair's_order": {"agree": 1, "disagree": 0}, "mean_difference": 0.024, "mean_absolute_difference_as_percent_of_the_mean_size": 3.0, "mean_absolute_difference_in_changes_between_members_as_percent_of_their_mean_size": 7.1}, "RPBE against r²SCAN": {"on_each_member's_sign": {"agree": 2, "disagree": 0}, "on_each_pair's_order": {"agree": 1, "disagree": 0}, "mean_difference": 0.0165, "mean_absolute_difference_as_percent_of_the_mean_size": 2.1, "mean_absolute_difference_in_changes_between_members_as_percent_of_their_mean_size": 6.5}}}, {"quantity": "the adsorption energy over half a molecule, in eV", "methods_and_checks": ["Plane-wave DFT in VASP, for perfect, free-standing cuts through the crystal, relaxed in r²SCAN, and scaled to each other method's lattice. The cover has one atom in every 2 repeats of the bare film, or 7.3 per nm². It's perfectly ordered, so it changes the bands but scatters nothing. Its atoms lie 2.8 Å apart, in rows that are 4.9 Å apart and run at 60° to [10-1] and 30° to [1-21]. Sizes are nominal. The ballistic conductance counts the open channels at 300 K, and isn't a resistivity. It hasn't been checked against measurements."], "members": [{"member": "0.69 nm, of Al6O", "r²SCAN": -4.93, "PBEsol": -4.7, "RPBE": -4.27}, {"member": "1.15 nm, of Al10O", "r²SCAN": -4.82, "PBEsol": -4.6, "RPBE": -4.17}], "agreement": {"margin": 0.03, "all methods": {"on_each_member's_sign": {"agree": 2, "disagree": 0}, "on_each_pair's_order": {"agree": 1, "disagree": 0}}, "PBEsol against r²SCAN": {"on_each_member's_sign": {"agree": 2, "disagree": 0}, "on_each_pair's_order": {"agree": 1, "disagree": 0}, "mean_difference": 0.225, "mean_absolute_difference_as_percent_of_the_mean_size": 4.6, "mean_absolute_difference_in_changes_between_members_as_percent_of_their_mean_size": 9.1}, "RPBE against r²SCAN": {"on_each_member's_sign": {"agree": 2, "disagree": 0}, "on_each_pair's_order": {"agree": 1, "disagree": 0}, "mean_difference": 0.655, "mean_absolute_difference_as_percent_of_the_mean_size": 13.4, "mean_absolute_difference_in_changes_between_members_as_percent_of_their_mean_size": 9.1}}}]}